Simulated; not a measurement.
{"material": "Cmcm InPO₄(112) on F-43m AlP(110)", "family": "junctions of semiconductors and insulators", "design": {"substrate": "AlP", "film": "InPO4", "fit": 1}, "method": "One abrupt interface between two stoichiometric slabs in vacuum, at 0 K, with the film strained to the substrate. Indices are on the axes of each space group's standard setting. Each crystal was relaxed beforehand in r²SCAN+rVV10 in VASP. The learned potential PET-MAD ranked its faces and endings, and with D3 chose the arrangement, and but for magnetic metals and some other magnets set the film's thinning and inner displacements and each slab's far face, which DFT holds as they are. r²SCAN+rVV10 in our DFT code (PAW, 480 eV, dipole correction) relaxed up to 6 Å on each side of the interface, and the same atoms of each slab alone, for up to three pairs of endings. The values are those of the pair with the highest work of separation less the cost of its two cuts, which is the potential's less what the bare slabs gain in DFT. Band edges are those of the unstrained bulk crystals in HSE06, plus any spin–orbit shift from r²SCAN in VASP, lined up by the atoms' potentials in each slab's middle, and followed to the interface along any field there.", "check_against_measurements": {"summary": "The valence offsets were compared with published measurements on 103 pairs, whatever face was measured, and the conduction offsets on 40, many of them derived from measured gaps. They were 0.91 and 0.93 eV off (root mean square). Half of the valence offsets were within 0.38 eV, but 19 missed by over 1 eV, and the worst by 3.9 eV. Sorted afterwards, those with a face that is said to be made neutral by a partly filled plane, or with a warning of a field, did no better than predicting no change, and those with a gap of over 6 eV were about 1.2 eV off. The work and the dipole are unchecked. About a fifth of the library was added after this comparison: most of its magnets, ordered alloys and semimetals, every crystal of over 24 atoms, and those with Pr, Nd or a noble gas.", "properties": {"valence offset": {"bar": "missed, with a mean error in a change of 0.92 eV, against a bar of 0.35 and 1.76 for predicting no change", "least_change_taken_as_resolved": "0.95 eV"}, "conduction offset": {"bar": "missed, with a mean error in a change of 0.70 eV, against a bar of 0.35 and 1.42 for predicting no change", "least_change_taken_as_resolved": "0.95 eV"}}}, "known_limit": "Our DFT code often warns that a k-mesh, which is shifted off Γ, lacks the crystal's symmetry. For 107 bulk crystals with that warning, the HSE06 gaps were within 0.1 eV of VASP's. Its effect on the slabs is untested.", "warnings": ["Nothing tests how far the two crystals would react in time, or whether this interface could be grown. Other faces, endings or oxygen contents can give very different values."], "caution": "Some of these results are doubtful; see the notes after them.", "substrate": {"formula": "AlP", "space_group": "F-43m", "lattice_lengths_A": [5.464, 5.464, 5.464], "face": "(110)", "cells_in_the_ending": 1, "outer_planes_before_relaxing": "AlP, AlP at 1.9 Å", "on_the_relaxed_bare_face": "each element's outermost atom lies at a depth of 0.0 Å for P and 0.6 Å for Al", "hse06_gap_eV": 2.27, "r2scan_rvv10_gap_without_spin_orbit_coupling_eV": 1.86, "spin_orbit_coupling_included": false, "bare_ionisation_energy_eV": 6.29, "bare_electron_affinity_eV": 4.03}, "film": {"formula": "InPO4", "space_group": "Cmcm", "lattice_lengths_A": [5.329, 7.944, 6.783], "face": "(112)", "cells_in_the_ending": 1, "outer_planes_before_relaxing": "O, O₂ at 1.0 Å, PO at 1.3 Å, In₂ at 1.7 Å", "on_the_relaxed_bare_face": "each element's outermost atom lies at a depth of 0.0 Å for O, 0.9 Å for P and 1.5 Å for In", "note": "The lattice lengths are the unstrained crystal's, and the bare levels the strained film's.", "hse06_gap_eV": 4.53, "r2scan_rvv10_gap_without_spin_orbit_coupling_eV": 3.34, "spin_orbit_coupling_included": true, "bare_ionisation_energy_eV": 9.29, "bare_electron_affinity_eV": 4.77}, "fit": "2 cells of InPO₄(112) on 5 of AlP(110), with [1-10] along [1-11], in 105.5 Å² and 268 atoms; the film is strained by +1.5% and −2.5% in the plane and +0.4% along its normal", "values": {"valence_offset_eV": -2.58, "conduction_offset_eV": -0.32, "work_of_separation_J_per_m2": 1.17, "shortest_distance_across_A": 1.71, "interface_dipole_eV": 0.42, "alignment": "staggered (type II), with the lower conduction edge in InPO₄ and the higher valence edge in AlP"}, "standard_errors": {}, "definitions": {"valence_offset_eV": "The film's valence edge less the substrate's.", "conduction_offset_eV": "The film's conduction edge less the substrate's.", "work_of_separation_J_per_m2": "The energy to part the interface into two relaxed slabs, with the film still strained.", "shortest_distance_across_A": "The shortest distance between an atom of the substrate and one of the film.", "interface_dipole_eV": "How far joining raises the film's levels against the substrate's, from where a common vacuum level puts them."}, "search": ["the learned potential PET-MAD, with D3's dispersion, relaxed 32 placings, and has a work of separation of 1.16 J/m² for this one", "AlP ends, before relaxing and in one cell of its face, in AlP, AlP at 1.9 Å", "InPO₄ ends, before relaxing and in one cell of its face, in O, O₂ at 1.0 Å, PO at 1.3 Å, In₂ at 1.7 Å"], "other_endings": [], "bonding": "shortest distance across 1.71 Å (O–P, the film's atom first); contacts within 1.17 times their covalent radii and 0.7 Å of both atoms' shortest: O–P 0.9 per nm² at 1.71 Å, O–Al 3.8 per nm² at 1.79–1.91 Å, In–P 1.9 per nm² at 2.56–2.58 Å, In–Al 0.9 per nm² at 2.78 Å", "structure": {"cell_A": [[-7.727, 5.464, 0.0], [-3.863, -10.927, 0.0], [0.0, 0.0, 51.2]], "symbols": "Al P Al P Al P Al P Al P Al P Al P Al P Al P Al P Al P Al P Al P Al P Al P Al P Al P Al P Al P Al P Al P Al P Al P Al P Al P Al P Al P Al P Al P Al P Al P Al P Al P Al P Al P Al P Al P Al P Al P Al P Al P Al P Al P Al P Al P Al P Al P Al P Al P Al P O O O P O In In O P O O O O O O P O In In O P O O O O O O P O In In O P O O O O O O P O In In O P O O O O O O P O In In O P O O O O O O P O In In O P O O O O O O P O In In O P O O O O O O P O In In O P O O O O O O P O In In O P O O O O O O P O In In O P O O O O O O P O In In O P O O O O O O P O In In O P O O O O O O P O In In O P O O O O O O P O In In O P O O O", "substrate_atoms": 100, "positions_from_the_learned_potential_A": [[-5.8, -3.14, 7.47], [-7.73, -4.24, 6.86], [-7.73, -5.46, 8.88], [-5.8, -1.36, 8.98], [-5.79, -2.75, 10.91], [-7.73, -4.12, 10.87], [-7.73, -5.46, 12.82], [-5.8, -1.37, 12.82], [-5.8, -2.73, 14.75], [-7.73, -4.1, 14.75], [-7.73, -5.46, 16.68], [-5.8, -1.37, 16.68], [-5.8, -2.73, 18.62], [-7.73, -4.1, 18.62], [-7.73, -5.49, 20.51], [-5.78, -1.36, 20.54], [-5.81, -2.67, 22.5], [-7.72, -3.99, 22.31], [-7.48, -5.46, 24.09], [-5.81, -1.35, 24.49], [-5.8, 2.33, 7.47], [-7.73, 1.22, 6.86], [-7.73, 0.0, 8.88], [-5.8, 4.1, 8.98], [-5.79, 2.72, 10.91], [-7.73, 1.34, 10.87], [-7.73, 0.0, 12.82], [-9.66, -6.83, 12.82], [-5.8, 2.73, 14.75], [-7.73, 1.37, 14.75], [-7.73, 0.0, 16.68], [-9.66, -6.83, 16.68], [-5.8, 2.73, 18.62], [-7.73, 1.37, 18.62], [-7.68, 0.03, 20.58], [-5.78, 4.03, 20.62], [-5.72, 2.74, 22.67], [-7.7, 1.37, 22.55], [-7.69, 0.02, 24.49], [-9.49, -6.51, 24.49], [-1.94, -3.14, 7.47], [-3.87, -4.24, 6.86], [-3.86, -5.46, 8.88], [-1.93, -1.36, 8.98], [-1.93, -2.75, 10.91], [-3.86, -4.12, 10.87], [-3.86, -5.46, 12.82], [-1.93, -1.37, 12.82], [-1.93, -2.73, 14.75], [-3.86, -4.1, 14.75], [-3.86, -5.46, 16.68], [-1.93, -1.37, 16.68], [-1.93, -2.73, 18.62], [-3.86, -4.1, 18.62], [-3.92, -5.44, 20.57], [-1.94, -1.38, 20.51], [-1.92, -2.76, 22.43], [-3.93, -4.07, 22.51], [-4.27, -5.65, 24.26], [-1.74, -1.59, 24.34], [-5.8, -8.6, 7.47], [-3.87, 1.22, 6.86], [-3.86, 0.0, 8.88], [-5.8, -6.83, 8.98], [-5.79, -8.21, 10.91], [-3.86, 1.34, 10.87], [-3.86, 0.0, 12.82], [-5.8, -6.83, 12.82], [-5.8, -8.2, 14.75], [-3.86, 1.37, 14.75], [-3.86, 0.0, 16.68], [-5.8, -6.83, 16.68], [-5.8, -8.2, 18.62], [-3.86, 1.37, 18.62], [-3.87, 0.01, 20.58], [-5.81, -6.85, 20.52], [-5.84, -8.29, 22.4], [-3.87, 1.25, 22.61], [-3.63, -0.31, 24.48], [-5.95, -7.16, 24.34], [-9.66, -3.14, 7.47], [-3.87, -9.7, 6.86], [-3.86, -10.92, 8.88], [-9.66, -1.36, 8.98], [-9.66, -2.75, 10.91], [-3.86, -9.59, 10.87], [0.0, 0.0, 12.82], [-9.66, -1.37, 12.82], [-9.66, -2.73, 14.75], [-3.86, -9.56, 14.75], [0.0, 0.0, 16.68], [-9.66, -1.37, 16.68], [-9.66, -2.73, 18.62], [-3.86, -9.56, 18.62], [-7.71, 5.42, 20.54], [-9.66, -1.28, 20.47], [-9.69, -2.71, 22.31], [-3.85, -9.56, 22.42], [-0.08, -0.03, 24.32], [-9.83, -1.18, 24.14], [-5.61, -9.38, 44.26], [-8.18, 3.83, 44.34], [-3.16, -6.77, 43.78], [-2.99, 0.86, 43.6], [-6.34, -1.63, 43.69], [-4.73, -7.88, 43.11], [-2.01, -2.45, 43.2], [-2.95, -0.68, 43.46], [-2.51, -5.68, 42.87], [-3.12, 1.55, 42.24], [-8.81, -0.57, 42.46], [-10.0, -3.85, 42.27], [-3.4, -5.63, 41.62], [-4.31, -8.6, 41.15], [-2.36, -2.9, 41.11], [-10.59, -3.7, 40.86], [-1.66, -0.57, 40.85], [-8.11, -1.33, 40.59], [-2.29, 1.35, 40.38], [-10.77, -4.93, 40.01], [-1.75, -1.86, 40.08], [-9.78, -2.7, 40.0], [-4.18, 0.4, 39.7], [-9.12, 0.07, 39.46], [-2.58, -1.87, 38.82], [-7.48, -2.13, 38.49], [-1.87, 0.92, 38.36], [-2.18, -5.37, 38.16], [-4.81, -7.72, 38.18], [-3.58, -0.36, 37.78], [-9.38, -3.1, 37.78], [-2.36, -6.67, 37.39], [-4.99, -9.01, 37.41], [-5.29, -1.65, 37.21], [-3.55, -9.53, 37.08], [-0.72, -1.6, 36.75], [-5.77, -8.97, 36.12], [-2.94, -1.03, 35.79], [-8.92, -3.45, 35.65], [-1.5, -1.55, 35.46], [-8.0, -1.17, 35.48], [-10.64, -4.73, 35.08], [-4.84, -2.0, 35.08], [-1.68, -2.84, 34.68], [-8.18, -2.46, 34.71], [-0.75, -0.56, 34.51], [-2.88, -5.7, 34.37], [-3.91, -8.7, 34.05], [-8.96, -2.41, 33.42], [-6.13, -8.13, 33.09], [-4.38, -2.36, 32.95], [-4.69, -8.65, 32.75], [-3.46, -0.07, 32.78], [-9.96, -0.91, 32.38], [-8.03, 4.55, 32.38], [-4.87, -9.94, 31.98], [-3.64, -1.36, 32.0], [-3.94, -7.66, 31.81], [-2.2, -1.88, 31.67], [-3.23, -4.87, 31.34], [-4.39, -1.33, 30.69], [-9.37, -1.69, 30.39], [-3.78, 1.42, 30.14], [-7.92, -2.18, 30.06], [-10.52, -4.46, 30.06], [-1.6, -2.48, 29.68], [-3.65, -8.05, 29.7], [-4.04, -6.01, 29.16], [-10.67, -5.74, 29.27], [-3.43, -3.62, 29.26], [-5.43, -9.08, 28.78], [-2.4, -0.96, 28.38], [-7.45, 5.26, 27.92], [-4.88, -0.81, 27.94], [-3.12, -8.29, 27.63], [-3.47, -1.04, 27.32], [-2.14, -6.03, 27.03], [-4.74, -9.77, 26.71], [-6.56, -1.71, 26.96], [-3.53, -2.38, 26.58], [-9.82, -2.06, 26.8], [-3.33, 0.09, 26.26], [-8.43, -2.59, 26.91], [-10.25, -2.35, 25.3], [-9.47, -6.65, 44.26], [-4.32, 1.1, 44.34], [-7.03, -4.04, 43.78], [-6.85, 3.59, 43.6], [-2.48, -4.37, 43.69], [-8.6, -5.15, 43.11], [-5.87, 0.28, 43.2], [-6.81, 2.05, 43.46], [-6.38, -2.95, 42.87], [-6.98, 4.28, 42.24], [-4.94, -3.31, 42.46], [-6.14, -6.58, 42.27], [-7.26, -2.9, 41.62], [-8.18, -5.87, 41.15], [-6.22, -0.17, 41.11], [-6.73, -6.43, 40.86], [-5.53, 2.16, 40.85], [-4.24, -4.07, 40.59], [-6.15, 4.09, 40.38], [-6.91, -7.66, 40.01], [-5.61, 0.87, 40.08], [-5.91, -5.43, 40.0], [-8.04, 3.13, 39.7], [-5.26, -2.66, 39.46], [-6.45, 0.87, 38.82], [-3.61, -4.86, 38.49], [-5.73, 3.65, 38.36], [-6.04, -2.64, 38.16], [-8.67, -4.99, 38.18], [-7.45, 2.37, 37.78], [-5.52, -5.83, 37.78], [-6.22, -3.93, 37.39], [-8.85, -6.28, 37.41], [-9.16, 1.08, 37.21], [-7.41, -6.8, 37.08], [-4.58, 1.14, 36.75], [-9.64, -6.24, 36.12], [-6.8, 1.7, 35.79], [-5.06, -6.18, 35.65], [-5.37, 1.18, 35.46], [-4.13, -3.9, 35.48], [-6.77, -7.47, 35.08], [-8.7, 0.73, 35.08], [-5.55, -0.11, 34.68], [-4.32, -5.19, 34.71], [-4.62, 2.18, 34.51], [-6.74, -2.97, 34.37], [-7.77, -5.97, 34.05], [-5.1, -5.14, 33.42], [-9.99, -5.4, 33.09], [-8.25, 0.37, 32.95], [-8.55, -5.92, 32.75], [-7.32, 2.66, 32.78], [-6.1, -3.64, 32.38], [-4.17, 1.82, 32.38], [-8.74, -7.21, 31.98], [-7.5, 1.37, 32.0], [-7.81, -4.93, 31.81], [-6.07, 0.85, 31.67], [-7.1, -2.14, 31.34], [-8.26, 1.44, 30.69], [-5.52, -4.47, 30.44], [-7.6, 4.19, 30.19], [-4.05, -4.8, 30.1], [-6.58, -7.29, 29.97], [-5.58, 0.09, 29.75], [-7.38, -5.42, 29.69], [-8.02, -3.52, 29.36], [-6.87, -8.57, 29.17], [-7.23, -1.18, 29.07], [-9.23, -6.31, 28.96], [-6.48, 1.41, 28.42], [-3.8, 2.47, 27.87], [-8.87, 1.89, 27.84], [-6.81, -5.85, 27.46], [-7.43, 1.67, 27.28], [-5.79, -3.6, 27.55], [-8.92, -7.12, 26.91], [-3.13, -4.27, 27.29], [-7.5, 0.48, 26.25], [-6.12, -4.76, 26.64], [-6.96, 2.89, 26.53], [-4.65, -5.12, 26.04], [-6.97, -4.38, 25.43]], "relaxed_positions_A": [[-5.8, -3.14, 7.47], [-7.73, -4.24, 6.86], [-7.73, -5.46, 8.88], [-5.8, -1.36, 8.98], [-5.79, -2.75, 10.91], [-7.73, -4.12, 10.87], [-7.73, -5.46, 12.82], [-5.8, -1.37, 12.82], [-5.8, -2.73, 14.75], [-7.73, -4.1, 14.75], [-7.73, -5.46, 16.68], [-5.8, -1.37, 16.68], [-5.8, -2.73, 18.62], [-7.73, -4.1, 18.62], [-7.74, -5.48, 20.51], [-5.78, -1.34, 20.54], [-5.8, -2.65, 22.5], [-7.72, -3.98, 22.33], [-7.47, -5.45, 24.1], [-5.8, -1.33, 24.49], [-5.8, 2.33, 7.47], [-7.73, 1.22, 6.86], [-7.73, 0.0, 8.88], [-5.8, 4.1, 8.98], [-5.79, 2.72, 10.91], [-7.73, 1.34, 10.87], [-7.73, 0.0, 12.82], [-9.66, -6.83, 12.82], [-5.8, 2.73, 14.75], [-7.73, 1.37, 14.75], [-7.73, 0.0, 16.68], [-9.66, -6.83, 16.68], [-5.8, 2.73, 18.62], [-7.73, 1.37, 18.62], [-7.68, 0.03, 20.58], [-5.78, 4.04, 20.63], [-5.72, 2.73, 22.68], [-7.69, 1.37, 22.55], [-7.68, 0.06, 24.51], [-9.49, -6.49, 24.48], [-1.94, -3.14, 7.47], [-3.87, -4.24, 6.86], [-3.86, -5.46, 8.88], [-1.93, -1.36, 8.98], [-1.93, -2.75, 10.91], [-3.86, -4.12, 10.87], [-3.86, -5.46, 12.82], [-1.93, -1.37, 12.82], [-1.93, -2.73, 14.75], [-3.86, -4.1, 14.75], [-3.86, -5.46, 16.68], [-1.93, -1.37, 16.68], [-1.93, -2.73, 18.62], [-3.86, -4.1, 18.62], [-3.92, -5.44, 20.56], [-1.94, -1.37, 20.52], [-1.91, -2.75, 22.44], [-3.93, -4.07, 22.52], [-4.27, -5.64, 24.27], [-1.73, -1.66, 24.41], [-5.8, -8.6, 7.47], [-3.87, 1.22, 6.86], [-3.86, 0.0, 8.88], [-5.8, -6.83, 8.98], [-5.79, -8.21, 10.91], [-3.86, 1.34, 10.87], [-3.86, 0.0, 12.82], [-5.8, -6.83, 12.82], [-5.8, -8.2, 14.75], [-3.86, 1.37, 14.75], [-3.86, 0.0, 16.68], [-5.8, -6.83, 16.68], [-5.8, -8.2, 18.62], [-3.86, 1.37, 18.62], [-3.86, 0.02, 20.59], [-5.81, -6.85, 20.53], [-5.84, -8.29, 22.41], [-3.86, 1.24, 22.64], [-3.61, -0.31, 24.51], [-5.95, -7.18, 24.4], [-9.66, -3.14, 7.47], [-3.87, -9.7, 6.86], [-3.86, -10.92, 8.88], [-9.66, -1.36, 8.98], [-9.66, -2.75, 10.91], [-3.86, -9.59, 10.87], [0.0, 0.0, 12.82], [-9.66, -1.37, 12.82], [-9.66, -2.73, 14.75], [-3.86, -9.56, 14.75], [0.0, 0.0, 16.68], [-9.66, -1.37, 16.68], [-9.66, -2.73, 18.62], [-3.86, -9.56, 18.62], [-7.7, 5.43, 20.55], [-9.66, -1.28, 20.49], [-9.69, -2.69, 22.34], [-3.85, -9.56, 22.45], [-0.09, -0.05, 24.33], [-9.82, -1.15, 24.18], [-5.64, -9.41, 44.27], [-8.21, 3.8, 44.36], [-3.19, -6.8, 43.8], [-3.01, 0.83, 43.62], [-6.37, -1.66, 43.71], [-4.76, -7.91, 43.13], [-2.04, -2.47, 43.21], [-2.97, -0.7, 43.48], [-2.54, -5.7, 42.89], [-3.15, 1.52, 42.25], [-8.84, -0.6, 42.47], [-10.03, -3.88, 42.29], [-3.43, -5.66, 41.63], [-4.34, -8.63, 41.16], [-2.39, -2.93, 41.12], [-10.62, -3.72, 40.88], [-1.69, -0.6, 40.87], [-8.13, -1.36, 40.6], [-2.31, 1.33, 40.39], [-10.8, -4.96, 40.02], [-1.78, -1.89, 40.1], [-9.8, -2.72, 40.02], [-4.21, 0.38, 39.71], [-9.15, 0.04, 39.47], [-2.61, -1.89, 38.83], [-7.51, -2.15, 38.51], [-1.9, 0.89, 38.37], [-2.2, -5.4, 38.17], [-4.83, -7.75, 38.2], [-3.61, -0.39, 37.8], [-9.41, -3.12, 37.8], [-2.39, -6.69, 37.4], [-5.02, -9.04, 37.42], [-5.32, -1.67, 37.23], [-3.58, -9.55, 37.09], [-0.75, -1.62, 36.76], [-5.8, -8.99, 36.13], [-2.97, -1.06, 35.8], [-8.95, -3.48, 35.67], [-1.53, -1.57, 35.47], [-8.02, -1.19, 35.49], [-10.66, -4.76, 35.1], [-4.87, -2.03, 35.1], [-1.71, -2.87, 34.7], [-8.21, -2.48, 34.72], [-0.78, -0.58, 34.52], [-2.9, -5.73, 34.39], [-3.94, -8.72, 34.06], [-8.99, -2.44, 33.43], [-6.16, -8.16, 33.1], [-4.41, -2.38, 32.97], [-4.72, -8.68, 32.77], [-3.49, -0.1, 32.79], [-9.99, -0.93, 32.4], [-8.06, 4.53, 32.39], [-4.9, -9.97, 32.0], [-3.67, -1.39, 32.02], [-3.97, -7.68, 31.82], [-2.23, -1.9, 31.69], [-3.26, -4.9, 31.36], [-4.42, -1.36, 30.71], [-9.39, -1.7, 30.42], [-3.79, 1.4, 30.2], [-7.94, -2.19, 30.07], [-10.54, -4.49, 30.09], [-1.6, -2.49, 29.68], [-3.65, -8.08, 29.71], [-4.1, -6.07, 29.2], [-10.68, -5.76, 29.29], [-3.41, -3.69, 29.24], [-5.45, -9.07, 28.85], [-2.45, -0.96, 28.44], [-7.51, 5.23, 27.96], [-4.9, -0.79, 27.94], [-3.11, -8.32, 27.66], [-3.49, -1.02, 27.34], [-2.13, -6.05, 27.15], [-4.72, -9.75, 26.71], [-6.55, -1.72, 26.93], [-3.55, -2.36, 26.61], [-9.82, -2.06, 26.84], [-3.31, 0.11, 26.29], [-8.42, -2.61, 26.94], [-10.27, -2.31, 25.35], [-9.5, -6.68, 44.27], [-4.34, 1.07, 44.36], [-7.05, -4.07, 43.8], [-6.88, 3.56, 43.62], [-2.5, -4.39, 43.71], [-8.62, -5.18, 43.13], [-5.9, 0.26, 43.21], [-6.84, 2.03, 43.48], [-6.4, -2.97, 42.89], [-7.01, 4.25, 42.25], [-4.97, -3.33, 42.47], [-6.17, -6.61, 42.29], [-7.29, -2.93, 41.63], [-8.2, -5.9, 41.16], [-6.25, -0.19, 41.12], [-6.76, -6.45, 40.88], [-5.55, 2.14, 40.87], [-4.27, -4.09, 40.6], [-6.18, 4.06, 40.39], [-6.93, -7.69, 40.02], [-5.64, 0.84, 40.1], [-5.94, -5.46, 40.02], [-8.07, 3.11, 39.71], [-5.28, -2.69, 39.47], [-6.47, 0.84, 38.83], [-3.64, -4.88, 38.51], [-5.76, 3.62, 38.37], [-6.07, -2.67, 38.17], [-8.7, -5.02, 38.2], [-7.47, 2.34, 37.8], [-5.54, -5.85, 37.8], [-6.25, -3.96, 37.4], [-8.88, -6.31, 37.42], [-9.18, 1.06, 37.23], [-7.44, -6.82, 37.09], [-4.61, 1.11, 36.76], [-9.66, -6.26, 36.13], [-6.83, 1.67, 35.8], [-5.09, -6.21, 35.67], [-5.39, 1.16, 35.47], [-4.16, -3.92, 35.49], [-6.8, -7.49, 35.1], [-8.73, 0.7, 35.1], [-5.57, -0.13, 34.7], [-4.34, -5.21, 34.72], [-4.64, 2.15, 34.52], [-6.77, -3.0, 34.39], [-7.8, -5.99, 34.06], [-5.13, -5.17, 33.43], [-10.02, -5.43, 33.1], [-8.27, 0.35, 32.97], [-8.58, -5.94, 32.77], [-7.35, 2.63, 32.79], [-6.12, -3.67, 32.4], [-4.19, 1.8, 32.39], [-8.76, -7.24, 32.0], [-7.53, 1.34, 32.02], [-7.83, -4.95, 31.82], [-6.09, 0.83, 31.69], [-7.12, -2.17, 31.36], [-8.3, 1.42, 30.72], [-5.53, -4.45, 30.46], [-7.59, 4.16, 30.23], [-4.07, -4.83, 30.1], [-6.64, -7.29, 30.03], [-5.59, 0.08, 29.75], [-7.37, -5.41, 29.67], [-8.06, -3.53, 29.38], [-6.88, -8.57, 29.23], [-7.25, -1.19, 29.09], [-9.24, -6.31, 28.96], [-6.51, 1.42, 28.49], [-3.81, 2.45, 27.93], [-8.85, 1.95, 27.81], [-6.8, -5.85, 27.49], [-7.4, 1.68, 27.3], [-5.8, -3.6, 27.58], [-8.86, -7.11, 26.89], [-3.07, -4.25, 27.24], [-7.49, 0.47, 26.29], [-6.11, -4.76, 26.66], [-6.86, 2.86, 26.53], [-4.64, -5.11, 26.06], [-6.97, -4.39, 25.46]], "largest_force_eV_per_A": 0.037}, "notes_on_the_results": {"warnings": ["Alone, the slab of InPO₄ has rearranged, moving an atom of O by 1.9 Å. Its bare levels are that slab's, and the work is measured against it."]}, "run_times": ["structure search with the learned potential PET-MAD and D3 (268 atoms): 1,060 s on 16 vCPUs (AMD EPYC).", "r²SCAN+rVV10 potentials and edges of a bulk crystal in our DFT code, 2 runs (2 to 12 atoms): 8 to 12 s each on 16 vCPUs (AMD EPYC).", "HSE06 band edges of a bulk crystal in our DFT code, 2 runs (2 to 12 atoms): 4 to 18 s each on 16 vCPUs (AMD EPYC).", "r²SCAN+rVV10 relaxation of a slab in our DFT code, 3 runs (100 to 268 atoms): 26 to 1,266 s each on 16 vCPUs (AMD EPYC, Intel Xeon).", "r²SCAN+rVV10 single point of a slab in our DFT code, 3 runs (100 to 268 atoms): 67 to 438 s each on 16 vCPUs (AMD EPYC, Intel Xeon)."]}